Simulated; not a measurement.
{"title": "Diffusion of F through Ti₃SiC₂, as an interstitial", "series": ["F in conducting carbides, between the sites", "Light impurities in Ti₃SiC₂, between the sites"], "method": "Plane-wave PAW DFT in VASP 6.6.1, in a neutral periodic cell of the ideal crystal, of fixed size, with no spin–orbit coupling. The supercells have no spin, though PBEsol tested the guest's main structures for a moment. The learned potentials PET-OMat-S 1.0 and PET-MAD-S 1.6 proposed structures and shaped the optimiser's steps, and give none of the values. r²SCAN relaxed them with quicker settings: a coarse 2×2×2 k-mesh, a smearing of 0.2 eV, a cutoff of 400 eV, and softer PAW datasets, some with fewer semicore shells. Those also gave the guest's force constants, by central differences with the host held still. Its final energies are single points at 500 eV, with the recommended or harder datasets, on a 5×5×4 mesh in the coarse mesh's density (Harris's energy), extrapolated from a smearing of 0.1 eV to none. For those each structure was given any symmetry that it had within 0.1 Å, and stretched to those datasets' lattice, which was relaxed at 800 eV. r²SCAN+rVV10, PBEsol and RPBE gave single points at those structures on the coarse mesh, stretched to each one's own lattice (for r²SCAN+rVV10 only to first order, by the pressure), and take r²SCAN's correction for the mesh and its force constants. Each relaxed its own gases and elements.", "search": "Between them the potentials found 41 forms and tried 162 paths. r²SCAN's runs on those that could matter numbered 67 for single points, 4 for relaxations and 12 for searches for saddles. Each new saddle that converged was followed down to its ends. Twenty random cases were searched again, harder and from another seed but with the same potentials. They gave no path that was over 0.02 eV (1%) lower. The guest may push out a host atom that stays near, but the crystal has no other defect. In a real film, grain boundaries are often much faster than the lattice.", "definitions": "A migration barrier is the highest saddle of the lowest path found on which the guest can travel without end in those directions, over its lowest form. Directions are on the conventional cell's three axes. The diffusivity is a lone interstitial's, from harmonic transition-state theory for each hop found, summed over the crystal's network of them. It counts only the guest's own vibrations, and leaves out the host's, tunnelling, recrossing, expansion, melting and changes of phase. The theory fails where a barrier is under a few kT, and an error of 0.1 eV is 0.75 decades at 400 °C. The activation energy and D₀ are those of the tangent to ln D against 1/kT. The permeability is the interstitials' steady flux times a film's thickness, with 1 bar of each named gas on one side and no guest on the other. It assumes a dilute solution, surfaces in equilibrium with the gases, and that no compound of the guest forms, so under a reactive gas it's only a coefficient, to be scaled down to the guest's real activity. A relaxation volume is the defect's swelling of the crystal at a fixed shape: the rise in the cell's pressure times its volume, over the bulk modulus for an even scaling of the perfect crystal. A free crystal's can differ much where the crystal is anisotropic or its atoms shift under pressure, and a small one even in sign. The strain energy is roughly what the even swelling would release, and hasn't been taken off.", "known_errors": "We found no sound measurement for this sort of guest and host, so these values are unchecked. In tests, a still finer mesh moved barriers by up to 0.04 eV (3%) in eight cases, harder datasets at 600 eV by up to 0.01 eV (1%) in six, and a self-consistent density by as much in five. The fine mesh's own correction can be 0.2 eV (about 10%), so the path that the coarse one chose may not be quite the lowest. The cell's size wasn't tested. Relaxation volumes come from the coarse mesh, and were up to 12% off for five interstitials, and probably about 20% for copper's vacancy, though one doubtful test gave 50%. A hop that seemed to lie well under the highest had only one single point, which can miss its top.", "host": {"name": "Ti₃SiC₂", "structure": "layered MAX phase", "space_group": "P6_3/mmc (194)", "r²SCAN lattice constants, Å": [3.07, 3.07, 17.682], "r²SCAN bulk modulus, under a uniform stretch with no relaxation, GPa": 207, "supercell": "192 sites, about 12 Å or more from their images", "formation energy, eV per atom": {"r²SCAN": -0.96, "r²SCAN+rVV10": -0.98, "PBEsol": -0.92, "RPBE": -0.85}, "r²SCAN mean Bader charges, e": {"Ti": 1.59, "Si": -1.03, "C": -1.88}}, "traps": "In r²SCAN, the C vacancy binds this guest by 1.91 eV. In r²SCAN, the Si vacancy binds this guest by 2.19 eV. In r²SCAN, the Ti vacancy binds this guest by 2.26 eV. That vacancy isn't a plain one: when alone a host atom takes another element's site, and with the guest a host atom takes another element's site. With vacancies in equilibrium, r²SCAN has at most about 10^-1 of the guests as interstitials at 400 °C. So a measured diffusivity would be that much lower, unless the guest moves faster with vacancies, which wasn't calculated. Such traps lower the effective diffusivity, but not the steady permeation by interstitials.", "values": {"migration barrier within the (0 0 1) plane, eV": {"static": {"r²SCAN": 1.17, "r²SCAN+rVV10": 1.18, "PBEsol": 1.13, "RPBE": 1.12}, "with zero-point energies": {"r²SCAN": 1.15, "r²SCAN+rVV10": 1.16, "PBEsol": 1.11, "RPBE": 1.11}}, "migration barrier in all three dimensions, eV": {"static": {"r²SCAN": 5.55, "r²SCAN+rVV10": 5.57, "PBEsol": 5.56, "RPBE": 5.36}, "with zero-point energies": {"r²SCAN": 5.57, "r²SCAN+rVV10": 5.59, "PBEsol": 5.58, "RPBE": 5.38}}, "agreement": "r²SCAN, r²SCAN+rVV10, PBEsol and RPBE put the lowest static barrier from 1.12 to 1.18 eV, a spread of 5% of r²SCAN's value.", "diffusivity in the fastest direction": {"direction, in r²SCAN at 400 °C": "within the (0 0 1) plane", "log₁₀ D, with D in m²/s": {"100 °C": {"r²SCAN": -21.8, "r²SCAN+rVV10": -22.0, "PBEsol": -21.0, "RPBE": -20.9}, "400 °C": {"r²SCAN": -14.8, "r²SCAN+rVV10": -14.9, "PBEsol": -14.2, "RPBE": -14.1}, "800 °C": {"r²SCAN": -11.5, "r²SCAN+rVV10": -11.5, "PBEsol": -11.0, "RPBE": -11.0}}, "activation energy at 400 °C, eV": {"r²SCAN": 1.18, "r²SCAN+rVV10": 1.2, "PBEsol": 1.13, "RPBE": 1.13}, "log₁₀ D₀ at 400 °C, with D₀ in m²/s": {"r²SCAN": -6.0, "r²SCAN+rVV10": -5.9, "PBEsol": -5.7, "RPBE": -5.7}}, "diffusivity in the slowest direction": {"direction, in r²SCAN at 400 °C": "along [0 0 1]", "log₁₀ D, with D in m²/s": {"100 °C": {"r²SCAN": -80.3, "r²SCAN+rVV10": -80.6, "PBEsol": -80.5, "RPBE": -77.7}, "400 °C": {"r²SCAN": -46.9, "r²SCAN+rVV10": -47.1, "PBEsol": -47.0, "RPBE": -45.5}, "800 °C": {"r²SCAN": -31.5, "r²SCAN+rVV10": -31.6, "PBEsol": -31.6, "RPBE": -30.6}}, "activation energy at 400 °C, eV": {"r²SCAN": 5.54, "r²SCAN+rVV10": 5.56, "PBEsol": 5.55, "RPBE": 5.34}, "log₁₀ D₀ at 400 °C, with D₀ in m²/s": {"r²SCAN": -5.5, "r²SCAN+rVV10": -5.5, "PBEsol": -5.5, "RPBE": -5.5}}, "log₁₀ of the permeability in the fastest direction, in atoms m⁻¹ s⁻¹": {"under F₂": {"100 °C": {"r²SCAN": 34.0, "r²SCAN+rVV10": 34.4, "PBEsol": 29.3, "RPBE": 26.7}, "400 °C": {"r²SCAN": 27.0, "r²SCAN+rVV10": 27.2, "PBEsol": 24.5, "RPBE": 23.1}, "800 °C": {"r²SCAN": 23.9, "r²SCAN+rVV10": 24.0, "PBEsol": 22.4, "RPBE": 21.5}}, "under HF and H₂": {"100 °C": {"r²SCAN": -3.4, "r²SCAN+rVV10": -3.0, "PBEsol": -7.8, "RPBE": -9.0}, "400 °C": {"r²SCAN": 6.1, "r²SCAN+rVV10": 6.3, "PBEsol": 3.8, "RPBE": 3.1}, "800 °C": {"r²SCAN": 10.7, "r²SCAN+rVV10": 10.8, "PBEsol": 9.3, "RPBE": 8.9}}}}, "the lowest form, in r²SCAN": {"form": "The guest lies 1.77 Å from the nearest site, which is one of Si.", "guest's nearest atoms' distances, Å": {"Ti": [2.02, 2.02], "Si": [2.47, 2.47, 2.47]}, "guest's Bader charge, e": -0.86, "guest's Bader volume, Å³": 10.5, "quanta of the guest's vibrations, meV": [21, 21, 52], "relaxation volume, Å³": 8.4, "strain energy of the fixed cell, eV": 0.02, "atoms around the guest (x y z from it, Å)": "Ti 0.00 0.00 2.02; Ti 0.00 0.00 -2.02; Si 0.00 -2.47 0.00; Si -2.14 1.24 0.00; Si 2.14 1.24 0.00; Si -3.07 -1.77 0.00; Si 3.07 -1.77 0.00; Si 0.00 3.54 0.00"}, "the highest saddle for travel within the (0 0 1) plane, in r²SCAN": {"on a hop in which": "the guest moves 1.88 Å", "form": "The guest lies 0.8 Å from the nearest site, which is one of Si. Site with no atom of its own within 0.7 Å: Si (0.8 Å from the guest). An atom of Si (1.9 Å from the guest) lies off the sites, or shares one.", "guest's nearest atoms' distances, Å": {"Si": [1.91], "Ti": [1.99]}, "guest's Bader charge, e": -0.92, "guest's Bader volume, Å³": 10.7, "quanta of the guest's vibrations across the path, meV": [10, 46], "relaxation volume, Å³": 8.6, "strain energy of the fixed cell, eV": 0.02, "atoms around the guest (x y z from it, Å)": "Si 0.00 -1.81 -0.63; Ti 0.00 1.26 1.54; Ti -1.57 -1.51 1.48; Ti 1.57 -1.51 1.48; Ti 0.00 1.19 -2.53; Si -1.71 2.27 -0.54; Si 1.71 2.27 -0.54; C -1.53 0.31 2.56; C 1.53 0.31 2.56; Si -3.21 -0.58 -0.55; Si 3.21 -0.58 -0.55; Ti -1.57 -1.53 -2.58; Ti 1.57 -1.53 -2.58"}, "the highest saddle for travel in all three dimensions, in r²SCAN": {"on a hop in which": "an atom of C moves 2.89 Å and the guest moves 1.98 Å", "form": "The guest lies 1.28 Å from the nearest site, which is one of C. Site with no atom of its own within 0.7 Å: C (1.3 Å from the guest). An atom of C (2.0 Å from the guest) lies off the sites, or shares one.", "guest's nearest atoms' distances, Å": {"Ti": [1.89, 1.89, 2.05], "C": [2.03, 2.23, 2.44, 2.44]}, "guest's Bader charge, e": -0.78, "guest's Bader volume, Å³": 7.6, "quanta of the guest's vibrations across the path, meV": [58, 80], "relaxation volume, Å³": 15.5, "strain energy of the fixed cell, eV": 0.07, "atoms around the guest (x y z from it, Å)": "Ti -0.98 -1.51 0.58; Ti 0.82 1.60 0.58; C -1.15 0.66 -1.54; Ti 0.61 -0.35 -1.93; C 0.73 -0.42 2.06; C 2.25 0.54 -0.79; C 0.66 -2.21 -0.79; Ti 2.22 -1.28 0.53; Ti -2.42 1.40 0.41; C -2.38 -0.40 1.74; C -0.85 2.26 1.74; Ti -0.87 0.50 2.92; Ti -2.56 -0.46 -2.07; Ti -0.88 2.45 -2.07; C -2.42 -2.19 -0.79; C 0.68 3.19 -0.79"}, "path": {"about": "These hops can be repeated without end, with any steps between forms that differ by under 0.35 Å, which are taken to have no barrier and aren't listed. Energies here are r²SCAN's with the quicker settings, which can be 0.1 eV or more off, over form A, which is the lowest. A form with no energy wasn't fully relaxed in DFT, and its shape may be a learned potential's.", "forms": {"A": {"energy, eV": 0.0, "form": "The guest lies 1.77 Å from the nearest site, which is one of Si.", "guest's nearest atoms' distances, Å": {"Ti": [2.02, 2.02], "Si": [2.47, 2.47, 2.47]}}, "B": {"energy, eV": 0.84, "form": "The guest lies 0.96 Å from the nearest site, which is one of Si. Site with no atom of its own within 0.7 Å: Si (1.0 Å from the guest). An atom of Si (1.8 Å from the guest) lies off the sites, or shares one.", "guest's nearest atoms' distances, Å": {"Si": [1.81], "Ti": [2.05, 2.2, 2.2]}}, "C": {"energy, eV": 0.8, "form": "The guest lies 0.91 Å from the nearest site, which is one of Si. Sites with no atom of their own within 0.7 Å: Si (0.9 Å from the guest), Si (3.2 Å from the guest). An atom of Si (3.3 Å from the guest) lies off the sites, or shares one. An atom of Si (4.4 Å from the guest) lies off the sites, or shares one.", "guest's nearest atoms' distances, Å": {"Ti": [2.07, 2.11, 2.12]}}, "D": {"energy, eV": 0.9, "form": "The guest lies 0.9 Å from the nearest site, which is one of Si. Site with no atom of its own within 0.7 Å: Si (0.9 Å from the guest). An atom of Si (3.5 Å from the guest) lies off the sites, or shares one.", "guest's nearest atoms' distances, Å": {"Ti": [2.08, 2.11, 2.11]}}}, "hops": [{"from": "A", "to": "B", "in which": "the guest moves 1.88 Å", "top, eV": 1.2}, {"from": "B", "to": "C", "in which": "an atom of Si moves 1.95 Å, an atom of Si moves 1.92 Å and an atom of Si moves 1.25 Å", "top, eV": 1.15}, {"from": "C", "to": "D", "in which": "an atom of Si moves 1.05 Å", "top, eV": 0.91}, {"from": "D", "to": "C", "in which": "an atom of Si moves 1.05 Å", "top, eV": 0.91}, {"from": "C", "to": "B", "in which": "an atom of Si moves 1.95 Å, an atom of Si moves 1.92 Å and an atom of Si moves 1.25 Å", "top, eV": 1.15}, {"from": "B", "to": "A", "in which": "the guest moves 1.88 Å", "top, eV": 1.2}]}, "run_times": ["a perfect crystal, relaxed in r²SCAN in VASP, 5 runs (2 to 12 atoms): 68 to 1,081 s each on 32 vCPUs (AMD EPYC, Intel Xeon).", "a perfect crystal, relaxed in PBEsol in VASP, 4 runs (2 to 12 atoms): 35 to 332 s each on 32 vCPUs (AMD EPYC).", "a perfect crystal, relaxed in RPBE in VASP, 4 runs (2 to 12 atoms): 33 to 594 s each on 32 vCPUs (AMD EPYC, Intel Xeon).", "a perfect crystal, relaxed in r²SCAN+rVV10 in VASP, 4 runs (2 to 12 atoms): 68 to 914 s each on 32 vCPUs (AMD EPYC).", "a reference gas, relaxed in r²SCAN in VASP, with its vibrations, 3 runs (2 atoms): 197 to 355 s each on 16 vCPUs (AMD EPYC, Intel Xeon).", "a reference gas, relaxed in PBEsol in VASP, with its vibrations, 3 runs (2 atoms): 142 to 195 s each on 16 vCPUs (AMD EPYC, Intel Xeon).", "a reference gas, relaxed in RPBE in VASP, with its vibrations, 3 runs (2 atoms): 90 to 153 s each on 16 vCPUs (AMD EPYC).", "a reference gas, relaxed in r²SCAN+rVV10 in VASP, with its vibrations, 3 runs (2 atoms): 550 to 829 s each on 16 vCPUs (AMD EPYC).", "single points in r²SCAN and r²SCAN+rVV10 in VASP, with Bader charges by critic2, and r²SCAN's levels on the fine mesh, 8 runs (192 to 193 atoms): 5,809 to 24,158 s each on 32 vCPUs (AMD EPYC, Intel Xeon).", "a PBEsol single point in VASP, on the coarse mesh, 8 runs (192 to 193 atoms): 1,620 to 2,929 s each on 16 vCPUs (AMD EPYC, Intel Xeon).", "a RPBE single point in VASP, on the coarse mesh, 8 runs (192 to 193 atoms): 2,026 to 3,378 s each on 16 vCPUs (AMD EPYC, Intel Xeon).", "a search for forms and paths with the learned potential PET-OMat-S 1.0, which only proposes structures (193 atoms): 1,444 s on 8 vCPUs (Intel Xeon).", "a search for forms and paths with the learned potential PET-MAD-S 1.6, which only proposes structures (193 atoms): 2,924 s on 8 vCPUs (Intel Xeon).", "the choice of the next runs, with any further paths from the learned potential PET-OMat-S 1.0, 9 runs: 3 to 372 s each on 4 vCPUs (AMD EPYC, Intel Xeon).", "a r²SCAN single point in VASP, to screen a proposed structure, 67 runs (193 atoms): 1,495 to 6,772 s each on 16 vCPUs (AMD EPYC, Intel Xeon).", "a r²SCAN relaxation in VASP, with the guest's force constants, 4 runs (193 atoms): 4,772 to 6,669 s each on 32 vCPUs (AMD EPYC, Intel Xeon).", "a r²SCAN search for a saddle in VASP, with the guest's force constants and a descent to its ends, 10 runs (193 atoms): 4,841 to 27,488 s each on 32 vCPUs (AMD EPYC, Intel Xeon).", "a r²SCAN search for a saddle in VASP, from an elastic band, with the guest's force constants and a descent to its ends, 2 runs (193 atoms): 16,348 to 40,741 s each on 32 vCPUs (AMD EPYC, Intel Xeon).", "the choice of the next runs, with any further paths from the learned potential PET-OMat-S 1.0, 3 runs: 4 to 177 s each on 16 vCPUs (Intel Xeon 6975P-C).", "PBEsol single points in VASP, with and without spin, 2 runs (193 atoms): 3,804 to 5,604 s each on 16 vCPUs (AMD EPYC)."]}